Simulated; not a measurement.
{"series": "Diffusion of Cl along grain boundaries of Ir (fcc)", "what_changes": "the boundary", "about": "These values are gathered from the members' own records, and the series may have further members that aren't given here. A pair of members is compared in the methods that have both. The methods disagree on it if two put it in opposite orders, each by more than any stated margin, and it's otherwise too close to tell if one is within that margin. Signs are counted likewise. A percentage is null where the mean size is within the margin. Agreement between methods doesn't show that they're right.", "quantities": [{"quantity": "activation energy in the easiest direction, in eV", "methods_and_checks": ["r²SCAN forms and saddles in the DFT code, from a learned potential's search, with the other methods as single points on those structures, scaled to their own lattices. They're at 0 K, with one defect in a small periodic cell. Each activation energy counts from the lowest state in its own cell, so a boundary that binds the mover can have a higher one than the crystal and still carry more. H, B, C, N and O were made to travel only as interstitials. This sort missed its lab check, of activation energies in metals. Differences between guests in one metal were off by 0.41 eV, or 148% of their measured size. Differences between metals' self-diffusion were off by 0.50 eV, or 54% of their measured size. Most guests' measurements are of the triple product, which includes segregation, and were compared with the route's top over the guest in the perfect crystal. The median of three of our higher-energy boundaries stood for a polycrystal. Each was taken in its easiest direction, though a real polycrystal needs the harder ones too."], "members": [{"member": "Σ3 (111)[1-10] symmetric tilt boundary", "r²SCAN": 3.12, "PBEsol": 3.09, "RPBE": 2.85}, {"member": "Σ11 (113)[1-10] symmetric tilt boundary", "r²SCAN": 2.4, "PBEsol": 2.62, "RPBE": 2.25}, {"member": "Σ3 (112)[1-10] symmetric tilt boundary", "r²SCAN": 2.72, "PBEsol": 2.81, "RPBE": 2.52}, {"member": "Σ9 (221)[1-10] symmetric tilt boundary", "r²SCAN": 2.3, "PBEsol": 2.15, "RPBE": 2.15}, {"member": "Σ5 (001) twist boundary", "r²SCAN": 2.49, "PBEsol": 2.36, "RPBE": 2.25}, {"member": "Σ7 (321)[-111] symmetric tilt boundary", "r²SCAN": 2.29, "PBEsol": 2.47, "RPBE": 2.08}, {"member": "Σ9 (114)[1-10] symmetric tilt boundary", "r²SCAN": 1.98, "PBEsol": 2.0, "RPBE": 1.83}, {"member": "Σ5 (210)[001] symmetric tilt boundary", "r²SCAN": 2.11, "PBEsol": 1.66, "RPBE": 2.02}, {"member": "Σ5 (310)[001] symmetric tilt boundary", "r²SCAN": 2.17, "PBEsol": 2.06, "RPBE": 1.98}], "agreement": {"margin": 0.05, "all methods": {"on_each_member's_sign": {"agree": 9, "disagree": 0}, "on_each_pair's_order": {"agree": 31, "disagree": 4, "too_close_to_tell": 1}}, "PBEsol against r²SCAN": {"on_each_member's_sign": {"agree": 9, "disagree": 0}, "on_each_pair's_order": {"agree": 32, "disagree": 3, "too_close_to_tell": 1}, "mean_difference": -0.04, "mean_absolute_difference_as_percent_of_the_mean_size": 6.4, "mean_absolute_difference_in_changes_between_members_as_percent_of_their_mean_size": 59.4}, "RPBE against r²SCAN": {"on_each_member's_sign": {"agree": 9, "disagree": 0}, "on_each_pair's_order": {"agree": 33, "disagree": 0, "too_close_to_tell": 3}, "mean_difference": -0.183, "mean_absolute_difference_as_percent_of_the_mean_size": 7.6, "mean_absolute_difference_in_changes_between_members_as_percent_of_their_mean_size": 16.2}}}, {"quantity": "segregation energy of the lowest state, in eV (negative where it's bound)", "methods_and_checks": ["r²SCAN forms and saddles in the DFT code, from a learned potential's search, with the other methods as single points on those structures, scaled to their own lattices. They're at 0 K, with one defect in a small periodic cell. Each activation energy counts from the lowest state in its own cell, so a boundary that binds the mover can have a higher one than the crystal and still carry more. H, B, C, N and O were made to travel only as interstitials. This sort missed its lab check, of activation energies in metals. Differences between guests in one metal were off by 0.41 eV, or 148% of their measured size. Differences between metals' self-diffusion were off by 0.50 eV, or 54% of their measured size. Most guests' measurements are of the triple product, which includes segregation, and were compared with the route's top over the guest in the perfect crystal. The median of three of our higher-energy boundaries stood for a polycrystal. Each was taken in its easiest direction, though a real polycrystal needs the harder ones too."], "members": [{"member": "Σ3 (111)[1-10] symmetric tilt boundary", "r²SCAN": -0.63, "PBEsol": -0.39, "RPBE": -0.56}, {"member": "Σ11 (113)[1-10] symmetric tilt boundary", "r²SCAN": -1.03, "PBEsol": -1.13, "RPBE": -1.02}, {"member": "Σ3 (112)[1-10] symmetric tilt boundary", "r²SCAN": -1.52, "PBEsol": -1.61, "RPBE": -1.47}, {"member": "Σ9 (221)[1-10] symmetric tilt boundary", "r²SCAN": -1.66, "PBEsol": -1.8, "RPBE": -1.6}, {"member": "Σ5 (001) twist boundary", "r²SCAN": -2.16, "PBEsol": -1.93, "RPBE": -2.04}, {"member": "Σ7 (321)[-111] symmetric tilt boundary", "r²SCAN": -2.06, "PBEsol": -2.2, "RPBE": -1.97}, {"member": "Σ9 (114)[1-10] symmetric tilt boundary", "r²SCAN": -1.98, "PBEsol": -2.09, "RPBE": -1.9}, {"member": "Σ5 (210)[001] symmetric tilt boundary", "r²SCAN": -2.05, "PBEsol": -1.85, "RPBE": -2.0}, {"member": "Σ5 (310)[001] symmetric tilt boundary", "r²SCAN": -2.12, "PBEsol": -2.13, "RPBE": -2.03}], "agreement": {"margin": 0.05, "all methods": {"on_each_member's_sign": {"agree": 9, "disagree": 0}, "on_each_pair's_order": {"agree": 26, "disagree": 4, "too_close_to_tell": 6}}, "PBEsol against r²SCAN": {"on_each_member's_sign": {"agree": 9, "disagree": 0}, "on_each_pair's_order": {"agree": 28, "disagree": 4, "too_close_to_tell": 4}, "mean_difference": 0.00889, "mean_absolute_difference_as_percent_of_the_mean_size": 8.3, "mean_absolute_difference_in_changes_between_members_as_percent_of_their_mean_size": 30.8}, "RPBE against r²SCAN": {"on_each_member's_sign": {"agree": 9, "disagree": 0}, "on_each_pair's_order": {"agree": 32, "disagree": 0, "too_close_to_tell": 4}, "mean_difference": 0.0689, "mean_absolute_difference_as_percent_of_the_mean_size": 4.1, "mean_absolute_difference_in_changes_between_members_as_percent_of_their_mean_size": 6.1}}}, {"quantity": "activation energy in the easiest direction less the perfect crystal's, in eV", "methods_and_checks": ["r²SCAN forms and saddles in the DFT code, from a learned potential's search, with the other methods as single points on those structures, scaled to their own lattices. They're at 0 K, with one defect in a small periodic cell. Each activation energy counts from the lowest state in its own cell, so a boundary that binds the mover can have a higher one than the crystal and still carry more. H, B, C, N and O were made to travel only as interstitials. This sort missed its lab check, of activation energies in metals. Differences between guests in one metal were off by 0.41 eV, or 148% of their measured size. Differences between metals' self-diffusion were off by 0.50 eV, or 54% of their measured size. Most guests' measurements are of the triple product, which includes segregation, and were compared with the route's top over the guest in the perfect crystal. The median of three of our higher-energy boundaries stood for a polycrystal. Each was taken in its easiest direction, though a real polycrystal needs the harder ones too."], "members": [{"member": "Σ3 (111)[1-10] symmetric tilt boundary", "r²SCAN": -0.07, "PBEsol": -0.38, "RPBE": -0.13}, {"member": "Σ11 (113)[1-10] symmetric tilt boundary", "r²SCAN": -0.79, "PBEsol": -0.85, "RPBE": -0.73}, {"member": "Σ3 (112)[1-10] symmetric tilt boundary", "r²SCAN": -0.47, "PBEsol": -0.66, "RPBE": -0.46}, {"member": "Σ9 (221)[1-10] symmetric tilt boundary", "r²SCAN": -0.89, "PBEsol": -1.32, "RPBE": -0.83}, {"member": "Σ5 (001) twist boundary", "r²SCAN": -0.7, "PBEsol": -1.11, "RPBE": -0.73}, {"member": "Σ7 (321)[-111] symmetric tilt boundary", "r²SCAN": -0.9, "PBEsol": -1.0, "RPBE": -0.89}, {"member": "Σ9 (114)[1-10] symmetric tilt boundary", "r²SCAN": -1.21, "PBEsol": -1.47, "RPBE": -1.15}, {"member": "Σ5 (210)[001] symmetric tilt boundary", "r²SCAN": -1.08, "PBEsol": -1.81, "RPBE": -0.96}, {"member": "Σ5 (310)[001] symmetric tilt boundary", "r²SCAN": -1.02, "PBEsol": -1.41, "RPBE": -1.0}], "agreement": {"margin": 0.05, "all methods": {"on_each_member's_sign": {"agree": 9, "disagree": 0}, "on_each_pair's_order": {"agree": 31, "disagree": 4, "too_close_to_tell": 1}}, "PBEsol against r²SCAN": {"on_each_member's_sign": {"agree": 9, "disagree": 0}, "on_each_pair's_order": {"agree": 32, "disagree": 3, "too_close_to_tell": 1}, "mean_difference": -0.32, "mean_absolute_difference_as_percent_of_the_mean_size": 40.4, "mean_absolute_difference_in_changes_between_members_as_percent_of_their_mean_size": 59.4}, "RPBE against r²SCAN": {"on_each_member's_sign": {"agree": 9, "disagree": 0}, "on_each_pair's_order": {"agree": 33, "disagree": 0, "too_close_to_tell": 3}, "mean_difference": 0.0278, "mean_absolute_difference_as_percent_of_the_mean_size": 6.0, "mean_absolute_difference_in_changes_between_members_as_percent_of_their_mean_size": 16.0}}}, {"quantity": "activation energy of that mover's dilute flux in the easiest direction less the perfect crystal's, in eV (with the segregation energy counted)", "methods_and_checks": ["r²SCAN forms and saddles in the DFT code, from a learned potential's search, with the other methods as single points on those structures, scaled to their own lattices. They're at 0 K, with one defect in a small periodic cell. Each activation energy counts from the lowest state in its own cell, so a boundary that binds the mover can have a higher one than the crystal and still carry more. H, B, C, N and O were made to travel only as interstitials. This sort missed its lab check, of activation energies in metals. Differences between guests in one metal were off by 0.41 eV, or 148% of their measured size. Differences between metals' self-diffusion were off by 0.50 eV, or 54% of their measured size. Most guests' measurements are of the triple product, which includes segregation, and were compared with the route's top over the guest in the perfect crystal. The median of three of our higher-energy boundaries stood for a polycrystal. Each was taken in its easiest direction, though a real polycrystal needs the harder ones too."], "members": [{"member": "Σ3 (111)[1-10] symmetric tilt boundary", "r²SCAN": -0.7, "PBEsol": -0.77, "RPBE": -0.69}, {"member": "Σ11 (113)[1-10] symmetric tilt boundary", "r²SCAN": -1.82, "PBEsol": -1.98, "RPBE": -1.74}, {"member": "Σ3 (112)[1-10] symmetric tilt boundary", "r²SCAN": -1.99, "PBEsol": -2.27, "RPBE": -1.92}, {"member": "Σ9 (221)[1-10] symmetric tilt boundary", "r²SCAN": -2.55, "PBEsol": -3.11, "RPBE": -2.43}, {"member": "Σ5 (001) twist boundary", "r²SCAN": -2.86, "PBEsol": -3.04, "RPBE": -2.78}, {"member": "Σ7 (321)[-111] symmetric tilt boundary", "r²SCAN": -2.96, "PBEsol": -3.2, "RPBE": -2.87}, {"member": "Σ9 (114)[1-10] symmetric tilt boundary", "r²SCAN": -3.2, "PBEsol": -3.56, "RPBE": -3.05}, {"member": "Σ5 (210)[001] symmetric tilt boundary", "r²SCAN": -3.13, "PBEsol": -3.66, "RPBE": -2.96}, {"member": "Σ5 (310)[001] symmetric tilt boundary", "r²SCAN": -3.14, "PBEsol": -3.54, "RPBE": -3.03}], "agreement": {"margin": 0.05, "all methods": {"on_each_member's_sign": {"agree": 9, "disagree": 0}, "on_each_pair's_order": {"agree": 32, "disagree": 3, "too_close_to_tell": 1}}, "PBEsol against r²SCAN": {"on_each_member's_sign": {"agree": 9, "disagree": 0}, "on_each_pair's_order": {"agree": 32, "disagree": 2, "too_close_to_tell": 2}, "mean_difference": -0.309, "mean_absolute_difference_as_percent_of_the_mean_size": 12.4, "mean_absolute_difference_in_changes_between_members_as_percent_of_their_mean_size": 21.8}, "RPBE against r²SCAN": {"on_each_member's_sign": {"agree": 9, "disagree": 0}, "on_each_pair's_order": {"agree": 34, "disagree": 0, "too_close_to_tell": 2}, "mean_difference": 0.0978, "mean_absolute_difference_as_percent_of_the_mean_size": 3.9, "mean_absolute_difference_in_changes_between_members_as_percent_of_their_mean_size": 5.9}}}]}